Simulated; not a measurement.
{"property": "local vibrational modes of a defect", "host": "zinc-blende ZnTe", "formula": "ZnTe", "defect": "Al on a site of Zn paired with N on a site of Te", "symbol": "Al_Zn–N_Te", "charge": "0", "space_group_of_the_host": "F-43m", "series": ["Local modes of N on a site of Te paired with another defect, in zinc-blende ZnTe", "Local modes of Al_Zn–N_Te in zinc-blende ZnTe, by charge", "Local modes of Al_Zn–N_Te(0) across hosts"], "method": "Every value is calculated by DFT, and not measured, in the plane-wave PAW program VASP 6.6.1, and is in the meta-GGA r²SCAN unless it's under another method's name. The cell has 64 sites, on the lattice of r²SCAN in our DFT code, with a shifted 2×2×2 k-mesh, a cutoff of 500 eV and the PAW files Al, N_GW_new, Te_GW and Zn_GW. Each run began with a rough one in PBEsol. The form and spin that it starts from were the lowest at this charge in HSE06, in a search of many sites, shapes and spins in our DFT code, on an earlier build, in which this charge is stable for some Fermi levels. That leaves out states whose carrier spreads into the host's bands. Such a search misses a lower form in about 4% of cases. r²SCAN relaxed that start, and moved each light atom (N#2 and Al#1) by ±0.02 Å along three axes. The other force constants began as the perfect supercell's in r²SCAN, with guessed springs for new bonds. Those that a local mode needs were then calculated, by further moves along it, until at least 95% of it lay along calculated moves. That analysis is by our own code. To compare methods, r²SCAN, the screened hybrid HSE06 and the GGAs PBEsol and RPBE were each set to relax the defect in a cell of 64 sites with one k-point, and to move it there along the highest of those modes, up to three (only the highest of a degenerate set), allowing for a small change in their shape. All keep that one lattice. Each method's own would change its values. There is no dispersion term, spin–orbit coupling, temperature or zero-point expansion of the lattice.", "lab_check": "For modes of heavier atoms, r²SCAN passed a check against 45 measured lines in semiconductors, with none in an oxide. It found no mode for one. Its harmonic values of the rest were 2.0% off on average and 9% at worst, and its changes between defects in one host were 8% off, with the right sign in 269 of the 270 that were over 3%. HSE06 was about 2% off, and PBEsol and RPBE 3 to 4% too low. Over both H and heavier atoms, 45 isotope shifts were 4.6% off. Most of the measured lines were read in abstracts, reviews and tables, and no mode in a gap of the host's bands was among them.", "known_error": "No larger cell was tried in this host. In silicon, a cell of this size with this k-mesh mostly gave wavenumbers up to 3% lower than one of 216 sites, and another structure for H beside Pt or Ag. Harder PAW files at 950 eV changed 115 defects' modes by 0.5% on average and 7% at most. Moving every atom changed three defects' by at most 0.2%. A mode near a band's edge can count as local in one cell and not in another, and one can be missed if it's weakly localised, above all in a gap, or if it lies mostly on a displaced neighbour. Under 1,000 cm⁻¹ HSE06's values, which come from its forces, are now and then rough. ", "definitions": "A local mode here lies outside the perfect crystal's phonon bands (over 1% above their top, or in a gap and 2.5% clear of them), and has at least 30% of its kinetic energy on the light atoms and their neighbours. The defect's other atoms may have modes of their own, which are given apart, and only where they were calculated and lie over 2% above the bands. The point group is that of the atoms within about 3 Å of the defect, to 0.05 Å. Modes that it makes degenerate are given as one, at their mean, since the cell's shape and its k-points can split them, and can lower the point group too. Wavenumbers are harmonic unless they're called anharmonic, and are for each element's commonest isotope. Whether a mode shows in infrared absorption or Raman scattering isn't calculated. A light atom's force constants and own wavenumbers are with every other atom held, along its three principal axes, and aren't lines of a spectrum. Its quartiles are those of the wavenumbers among which its kinetic energy along that axis is shared once all atoms move. Inside the host's bands these are rough, since they rest mostly on the perfect crystal's force constants, and are no sharp lines. A small v is a vacancy.", "notes": ["It may have further local modes, whose calculation didn't settle."], "structure_in_r²SCAN": {"shape": "One Al lies 0.61 Å from a 4-fold site of Zn, with 1 N at 1.87 Å, 3 Te at 2.75 Å and 3 Zn at 3.26 Å. One N lies on a 4-fold site of Te, with 1 Al at 1.87 Å and 3 Zn at 2.05 Å. Those two atoms are 1.87 Å apart.", "point_group": "C3v", "atoms_Å": {"Al#1": "0.000 0.000 0.000", "N#2": "-1.082 -1.082 1.082", "Zn#3": "0.020 -2.308 2.308", "Zn#4": "-2.308 -2.308 -0.020", "Zn#5": "-2.308 0.020 2.308", "Te#6": "1.764 1.763 1.163", "Te#7": "-1.162 1.764 -1.764", "Te#8": "1.764 -1.163 -1.763"}, "largest_force_left_eV/Å": 0.009}, "electrons_in_r²SCAN": {"net_spin_μB": 0, "least_gap_within_one_spin_at_the_k_point_eV": 1.92, "energies_of_other_net_spins_above_it_unrelaxed_with_64_sites_and_one_k_point_eV": {"2 μB": 1.89}}, "top_of_the_host's_phonon_bands_in_r²SCAN": "204 cm⁻¹, from the force constants of a perfect cell of 216 sites. Those lack the long-range field of the longest longitudinal optical waves, which may lie higher, or in a gap. Without that field a gap among the optical bands can also close, and a mode in it then isn't listed.", "local_modes": [{"r²SCAN_wavenumber_cm⁻¹": 646, "degeneracy": 1, "lies": "218% above the host's phonon bands", "motion": "It's shared by Al#1 and N#2.", "shares_of_its_kinetic_energy": {"N#2": 0.75, "Al#1": 0.24}, "moves_for_a_longest_of_1": {"Al#1": "0.24 0.24 -0.24", "N#2": "-0.58 -0.58 0.58"}, "changes_of_bonds_with_those_moves": {"Al#1–N#2": 1.41, "N#2–Zn#4": -0.39, "N#2–Zn#5": -0.39, "N#2–Zn#3": -0.39, "Al#1–Te#7": -0.21, "Al#1–Te#6": -0.21, "Al#1–Te#8": -0.2, "Al#1–Zn#5": 0.32, "Al#1–Zn#4": 0.32, "Al#1–Zn#3": 0.32}, "direction_of_N#2's_move": "0° from a ⟨111⟩ direction", "isotopes_in_r²SCAN": [{"change": "¹⁵N in place of ¹⁴N at N#2", "wavenumber_cm⁻¹": 630, "shift_cm⁻¹": -16.3}], "by_method_with_64_sites_and_one_k_point_cm⁻¹": {"r²SCAN": 650, "HSE06": 661, "PBEsol": 622, "RPBE": 636}, "methods'_range_as_%_of_their_mean": 6.0}, {"r²SCAN_wavenumber_cm⁻¹": 447, "degeneracy": 2, "split_in_this_cell_into_cm⁻¹": [447, 447], "lies": "120% above the host's phonon bands", "shares_of_its_kinetic_energy": {"N#2": 0.93, "Al#1": 0.02}, "isotopes_in_r²SCAN": [{"change": "¹⁵N in place of ¹⁴N at N#2", "wavenumber_cm⁻¹": 433, "shift_cm⁻¹": -14.0}], "by_method_with_64_sites_and_one_k_point_cm⁻¹": {"r²SCAN": 449, "HSE06": 458, "PBEsol": 438, "RPBE": 438}, "methods'_range_as_%_of_their_mean": 4.5}, {"r²SCAN_wavenumber_cm⁻¹": 298, "degeneracy": 1, "lies": "46% above the host's phonon bands", "shares_of_its_kinetic_energy": {"Al#1": 0.59, "N#2": 0.17, "Zn#3": 0.07, "Zn#4": 0.07, "Zn#5": 0.07}, "moves_for_a_longest_of_1": {"Al#1": "0.58 0.58 -0.58", "N#2": "0.44 0.44 -0.44", "Zn#3": "0.07 -0.15 0.15", "Zn#4": "-0.15 -0.15 -0.07", "Zn#5": "-0.15 0.07 0.15", "Te#6": "-0.04 -0.04 0.00", "Te#7": "0.00 -0.04 0.04", "Te#8": "-0.04 0.00 0.04"}, "changes_of_bonds_with_those_moves": {"Al#1–N#2": 0.24, "N#2–Zn#4": 0.5, "N#2–Zn#5": 0.5, "N#2–Zn#3": 0.5, "Al#1–Te#7": -0.55, "Al#1–Te#6": -0.55, "Al#1–Te#8": -0.55, "Al#1–Zn#5": 1.02, "Al#1–Zn#4": 1.02, "Al#1–Zn#3": 1.02}, "direction_of_Al#1's_move": "0° from a ⟨111⟩ direction", "isotopes_in_r²SCAN": [{"change": "¹⁵N in place of ¹⁴N at N#2", "wavenumber_cm⁻¹": 296, "shift_cm⁻¹": -1.8}], "by_method_with_64_sites_and_one_k_point_cm⁻¹": {"r²SCAN": 300, "HSE06": 306, "PBEsol": 288, "RPBE": 294}, "methods'_range_as_%_of_their_mean": 6.0}, {"r²SCAN_wavenumber_cm⁻¹": 256, "degeneracy": 2, "split_in_this_cell_into_cm⁻¹": [256, 256], "lies": "26% above the host's phonon bands", "shares_of_its_kinetic_energy": {"Al#1": 0.85}}], "light_atoms_in_r²SCAN": [{"atom": "N#2", "neighbours_Å": {"Al#1": 1.874, "Zn#4": 2.054, "Zn#5": 2.054, "Zn#3": 2.054}, "principal_axes": [{"axis": "-0.58 -0.58 0.58", "force_constant_eV/Å²": 17.0, "own_wavenumber_cm⁻¹": 575, "quartiles_cm⁻¹": [650, 650, 650]}, {"axis": "0.07 0.67 0.74", "force_constant_eV/Å²": 9.62, "own_wavenumber_cm⁻¹": 432, "quartiles_cm⁻¹": [450, 450, 450]}, {"axis": "-0.81 0.47 -0.34", "force_constant_eV/Å²": 9.6, "own_wavenumber_cm⁻¹": 432, "quartiles_cm⁻¹": [450, 450, 450]}]}, {"atom": "Al#1", "neighbours_Å": {"N#2": 1.874, "Te#7": 2.752, "Te#6": 2.752, "Te#8": 2.752, "Zn#5": 3.264, "Zn#4": 3.264, "Zn#3": 3.264}, "principal_axes": [{"axis": "-0.58 -0.58 0.58", "force_constant_eV/Å²": 15.7, "own_wavenumber_cm⁻¹": 397, "quartiles_cm⁻¹": [300, 300, 300]}, {"axis": "0.38 0.44 0.82", "force_constant_eV/Å²": 6.17, "own_wavenumber_cm⁻¹": 249, "quartiles_cm⁻¹": [260, 260, 260]}, {"axis": "-0.72 0.69 -0.03", "force_constant_eV/Å²": 6.17, "own_wavenumber_cm⁻¹": 249, "quartiles_cm⁻¹": [260, 260, 260]}]}], "bonds_by_method_with_64_sites_and_one_k_point_Å": {"Al#1–N#2": {"r²SCAN": 1.873, "HSE06": 1.866, "PBEsol": 1.888, "RPBE": 1.882}}, "host_crystal": {"primitive_cell_Å": ["3.0570 -3.0570 0.0000", "-3.0570 0.0000 -3.0570", "3.0570 3.0570 0.0000"], "supercell_matrices": {"64 sites": [[-2, -4, -2], [-2, 0, 2], [-2, 0, -2]]}}, "run_times": ["r²SCAN relaxation, force constants and local modes, in VASP, in the small cell, on a 2×2×2 k-mesh (64 atoms): 22,778 s on 32 vCPUs (Intel Xeon).", "r²SCAN relaxation and displacements, in VASP, in the small cell (64 atoms): 1,847 s on 16 vCPUs (AMD EPYC).", "HSE06 relaxation and displacements, in VASP, in the small cell (64 atoms): 3,850 s on 32 vCPUs (AMD EPYC).", "PBEsol relaxation and displacements, in VASP, in the small cell (64 atoms): 845 s on 16 vCPUs (AMD EPYC).", "RPBE relaxation and displacements, in VASP, in the small cell (64 atoms): 990 s on 16 vCPUs (AMD EPYC).", "r²SCAN single point at another spin, in VASP, in the small cell (64 atoms): 314 s on 32 vCPUs (AMD EPYC)."]}